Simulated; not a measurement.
{"formula": "CaAg2F8", "space_group": "P4/mcc", "property": "phonon spectrum", "method": {"name": "harmonic phonons by finite displacements in r²SCAN", "program": "The DFT code for the forces and phonopy 4.13 for the interpolation, with our own scripts for the force constants and sums", "known_error": "In our tests of r²SCAN on insulators without moments, the highest optical frequency at Γ, without any longitudinal shift, was typically 1.3% from the measured one (91 crystals) and the entropy at 298 K 1.2% (62), with nine in ten within about 6 and 4%, but one soft polar mode was 30% too low."}, "notes": ["The force constants are from frozen waves at 6 distinct wavevectors, on a superlattice that is at least 11 Å across.", "The LO–TO splitting is from Born charges and ε∞ found by perturbation theory with r²SCAN.", "The sums over the modes are given whether or not the crystal survives to each temperature, and leave out anharmonicity and thermal expansion.", "An instability between the calculated wavevectors could be missed, as could a weak one to a uniform strain.", "The Debye temperature is that of a Debye spectrum with the same mean frequency, and can lie far from the usual one, which rests on the sound waves.", "The dispersion's lines are in the reciprocal axes of the conventional cell, and run from Γ up to the wave that doubles the primitive cell. A point with * is interpolated, which is least sure for the lowest branches, and can make a real mode imaginary. At ζ = 0 the longitudinal modes have their shift for that direction.", "The remaining notes are on the crystal's structure and ground state.", "In our tests on oxides and fluorides of Cu or Ag that is beyond divalent, the gap in r²SCAN was typically 45 to 65% narrower than HSE06's, which may itself be too wide."], "structure": {"cell": {"a": 5.583, "c": 10.602}, "sites": [["Ag", "4e", 0, 0.5, 0], ["Ca", "2a", 0, 0, 0.25], ["F", "16n", 0.1594, 0.3081, 0.1251]], "relaxed_in": "r²SCAN", "starting_structure": "a guess, made by putting other elements into another crystal's structure, and relaxing or resizing it with learned potentials"}, "values": {"has_imaginary_modes": false, "highest_frequency_cm-1": 635, "optical_frequencies_at_gamma_cm-1": [29, 29, 55, 62, 62, 62, 72, 72, 92, 102, 102, 119, 119, 136, 136, 149, 153, 176, 188, 188, 194, 194, 195, 203, 204, 216, 226, 228, 235, 237, 238, 241, 241, 242, 242, 252, 253, 257, 257, 264, 275, 275, 278, 287, 300, 301, 301, 475, 475, 487, 487, 534, 536, 537, 539, 572, 577, 577, 580, 581, 591, 591, 635], "frequencies_at_zone_boundary_cm-1": {"Z": [28, 28, 28, 28, 59, 59, 62, 62, 65, 65, 65, 65, 107, 107, 107, 107, 151, 151, 157, 157, 157, 157, 192, 192, 204, 204, 222, 222, 228, 228, 228, 228, 234, 234, 242, 242, 243, 243, 243, 243, 258, 258, 261, 261, 292, 292, 292, 292, 314, 314, 481, 481, 481, 481, 536, 536, 536, 536, 576, 576, 584, 584, 584, 584, 634, 634], "X": [39, 47, 52, 56, 64, 67, 68, 70, 71, 76, 79, 81, 97, 97, 104, 109, 128, 141, 142, 155, 162, 172, 177, 192, 198, 203, 206, 206, 217, 223, 239, 239, 242, 244, 245, 246, 249, 251, 254, 255, 257, 257, 265, 268, 272, 283, 288, 291, 298, 321, 481, 481, 482, 489, 531, 531, 534, 535, 580, 580, 587, 589, 590, 596, 604, 614], "M": [43, 51, 51, 52, 53, 55, 56, 65, 65, 85, 86, 93, 94, 113, 115, 120, 120, 120, 156, 156, 161, 182, 186, 186, 189, 204, 213, 221, 221, 223, 228, 231, 231, 245, 245, 249, 249, 249, 252, 252, 264, 265, 280, 282, 282, 285, 289, 290, 290, 290, 473, 474, 490, 511, 533, 533, 537, 537, 576, 576, 576, 578, 591, 591, 594, 618], "A": [48, 48, 54, 54, 59, 59, 59, 59, 74, 74, 86, 86, 107, 107, 114, 114, 135, 135, 135, 135, 178, 178, 185, 185, 207, 207, 207, 207, 226, 226, 236, 236, 240, 240, 240, 240, 250, 250, 250, 250, 265, 265, 283, 283, 284, 284, 284, 284, 290, 290, 481, 481, 489, 489, 534, 534, 534, 534, 584, 584, 584, 584, 586, 586, 601, 601], "R": [49, 49, 52, 52, 67, 67, 72, 72, 75, 75, 84, 84, 85, 85, 103, 103, 138, 138, 158, 158, 167, 167, 177, 177, 193, 193, 212, 212, 221, 221, 237, 237, 242, 242, 249, 249, 249, 249, 255, 255, 257, 257, 271, 271, 275, 275, 286, 286, 310, 310, 482, 482, 487, 487, 533, 533, 534, 534, 578, 578, 578, 578, 597, 597, 612, 612]}, "dispersion_cm-1": {"(ζ, 0, 0)": {"ζ = 0": [0, 0, 0, 29, 29, 55, 62, 62, 62, 72, 72, 92, 102, 104, 119, 126, 136, 136, 149, 153, 176, 188, 188, 194, 195, 197, 203, 204, 216, 226, 228, 235, 237, 238, 241, 241, 242, 252, 253, 253, 257, 257, 264, 275, 275, 278, 287, 300, 301, 338, 475, 475, 487, 487, 534, 536, 537, 539, 572, 577, 580, 581, 589, 591, 618, 635], "ζ = 1/4*": [29, 32, 40, 45, 47, 57, 62, 69, 71, 75, 76, 87, 91, 105, 108, 118, 133, 140, 148, 159, 167, 174, 179, 195, 199, 202, 206, 211, 214, 226, 228, 235, 235, 242, 244, 245, 249, 250, 252, 255, 257, 259, 262, 276, 279, 282, 282, 286, 303, 331, 477, 480, 485, 487, 532, 534, 536, 536, 579, 580, 580, 581, 591, 592, 616, 622], "ζ = 1/2": [39, 47, 52, 56, 64, 67, 68, 70, 71, 76, 79, 81, 97, 97, 104, 109, 128, 141, 142, 155, 162, 172, 177, 192, 198, 203, 206, 206, 217, 223, 239, 239, 242, 244, 245, 246, 249, 251, 254, 255, 257, 257, 265, 268, 272, 283, 288, 291, 298, 321, 481, 481, 482, 489, 531, 531, 534, 535, 580, 580, 587, 589, 590, 596, 604, 614]}, "(ζ, ζ, 0)": {"ζ = 0": [0, 0, 0, 29, 29, 55, 62, 62, 62, 72, 72, 92, 102, 104, 119, 126, 136, 136, 149, 153, 176, 188, 188, 194, 195, 197, 203, 204, 216, 226, 228, 235, 237, 238, 241, 241, 242, 252, 253, 253, 257, 257, 264, 275, 275, 278, 287, 300, 301, 338, 475, 475, 487, 487, 534, 536, 537, 539, 572, 577, 580, 581, 589, 591, 618, 635], "ζ = 1/4*": [24, 41, 44, 54, 59, 60, 66, 68, 70, 80, 84, 85, 88, 94, 107, 116, 137, 139, 143, 162, 165, 180, 181, 182, 189, 211, 211, 213, 217, 225, 234, 235, 236, 240, 245, 246, 249, 252, 253, 254, 257, 259, 267, 278, 279, 280, 284, 284, 304, 319, 474, 479, 485, 496, 530, 535, 535, 537, 577, 577, 579, 585, 589, 594, 611, 617], "ζ = 1/2": [43, 51, 51, 52, 53, 55, 56, 65, 65, 85, 86, 93, 94, 113, 115, 120, 120, 120, 156, 156, 161, 182, 186, 186, 189, 204, 213, 221, 221, 223, 228, 231, 231, 245, 245, 249, 249, 249, 252, 252, 264, 265, 280, 282, 282, 285, 289, 290, 290, 290, 473, 474, 490, 511, 533, 533, 537, 537, 576, 576, 576, 578, 591, 591, 594, 618]}, "(0, 0, ζ)": {"ζ = 0": [0, 0, 0, 29, 29, 55, 62, 62, 62, 72, 72, 92, 102, 102, 119, 119, 136, 136, 149, 153, 176, 188, 188, 194, 194, 203, 204, 208, 225, 226, 228, 235, 237, 238, 241, 241, 242, 242, 252, 253, 257, 257, 264, 275, 275, 278, 300, 301, 301, 322, 475, 475, 487, 487, 534, 536, 537, 539, 572, 577, 577, 580, 591, 591, 633, 635], "ζ = 1/4*": [16, 16, 30, 30, 32, 56, 61, 62, 62, 70, 70, 84, 103, 103, 114, 114, 144, 144, 149, 152, 173, 173, 181, 203, 203, 204, 210, 210, 222, 224, 230, 236, 238, 240, 240, 242, 242, 245, 247, 248, 248, 258, 264, 271, 282, 282, 298, 298, 305, 320, 477, 477, 485, 485, 535, 536, 537, 538, 574, 579, 579, 579, 589, 589, 634, 634], "ζ = 1/2": [28, 28, 28, 28, 59, 59, 62, 62, 65, 65, 65, 65, 107, 107, 107, 107, 151, 151, 157, 157, 157, 157, 192, 192, 204, 204, 222, 222, 228, 228, 228, 228, 234, 234, 242, 242, 243, 243, 243, 243, 258, 258, 261, 261, 292, 292, 292, 292, 314, 314, 481, 481, 481, 481, 536, 536, 536, 536, 576, 576, 584, 584, 584, 584, 634, 634]}}, "density_of_states": {"bin_width_cm-1": 40, "percent_of_modes": [2, 13, 9, 6, 8, 12, 18, 7, 0, 0, 0, 2, 4, 6, 9, 3]}, "mean_frequency_cm-1": 269, "mean_frequency_by_element_cm-1": {"Ag": 200, "Ca": 218, "F": 293}, "debye_temperature_of_the_mean_frequency_K": 516, "widest_gap_cm-1": 135, "branch_groups": [{"branches": 50, "range_cm-1": [0, 338], "kinetic_energy_percent": {"F": 68, "Ag": 20, "Ca": 12}}, {"branches": 4, "range_cm-1": [473, 511], "kinetic_energy_percent": {"F": 100}}, {"branches": 4, "range_cm-1": [529, 539], "kinetic_energy_percent": {"F": 99}}, {"branches": 8, "range_cm-1": [572, 635], "kinetic_energy_percent": {"F": 74, "Ag": 26}}], "zero_point_energy_meV_per_atom": 50.0, "vibrational_free_energy_meV_per_atom": {"50 K": 49, "100 K": 46, "200 K": 31, "298 K": 8, "600 K": -104, "1000 K": -310}, "vibrational_entropy_J_per_K_mol_atoms": {"50 K": 3.3, "100 K": 9.0, "200 K": 19.2, "298 K": 27.1, "600 K": 42.9, "1000 K": 55.3}, "isochoric_heat_capacity_J_per_K_mol_atoms": {"50 K": 5.4, "100 K": 11.3, "200 K": 18.0, "298 K": 21.0, "600 K": 23.8, "1000 K": 24.5}, "isochoric_specific_heat_at_298_K_J_per_g_K": 0.567, "mean_on_site_force_constant_N_per_m": {"Ag": 492, "Ca": 126, "F": 130}, "rms_displacement_along_one_axis_at_298_K_Å": {"Ag": 0.11, "Ca": 0.109, "F": 0.16}, "rms_displacement_along_one_axis_at_0_K_Å": {"Ag": 0.041, "Ca": 0.05, "F": 0.072}, "rms_displacement_by_axis_at_298_K_Å": {"Ag": {"c": 0.122, "perpendicular to c": 0.103}, "Ca": {"c": 0.095, "perpendicular to c": 0.115}, "F": {"c": 0.174, "perpendicular to c": 0.153}}}, "ground_state": {"method": "r²SCAN", "program": "dft", "energy_above_hull_meV_per_atom": 0, "magnetic_order": "none"}, "notes_on_the_results": {"notes": ["The optical frequencies at Γ are without the shift of the longitudinal modes, which takes none above the highest.", "The zone's boundary is listed only where a wave doubles the cell. The softest mode there has 54% of its kinetic energy on F and 37% on Ag, and moves the atoms mostly perpendicular to c. F moves furthest."]}, "run_times": {"this_property": ["r²SCAN single point (22 atoms, 64 k-points): 22 s on 4 vCPUs (AMD EPYC).", "r²SCAN single point, 46 runs: from 11 s (22 atoms, 64 k-points) to 38 s (44 atoms, 32 k-points) on 16 vCPUs (AMD EPYC), summing to 20 min.", "r²SCAN DFPT permittivity and Born charges with their ground state (22 atoms, 75 k-points, further k-points of its own for the field's response): 22 s on 16 vCPUs (AMD EPYC).", "phonopy, phonon spectrum and thermal properties from given force constants (22 atoms): 3 s on 4 vCPUs (AMD EPYC).", "phonopy, phonon density of states from given force constants (22 atoms): 2 s on 4 vCPUs (AMD EPYC).", "phonopy, phonon dispersion from given force constants (22 atoms): 2 s on 4 vCPUs (AMD EPYC).", "Together these used 5.4 vCPU-hours."]}}